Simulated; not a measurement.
{"series": "Nb clusters on monolayer 1T-HfS₂", "what_changes": "the number of atoms", "about": "These values are gathered from the members' own records, and the series may have further members that aren't given here. A pair of members is compared in the methods that have both. The methods disagree on it if two put it in opposite orders, each by more than any stated margin, and it's otherwise too close to tell if one is within that margin. Signs are counted likewise. A percentage is null where the mean size is within the margin. Agreement between methods doesn't show that they're right.", "quantities": [{"quantity": "heaped less flat, for the whole cluster (positive if flat is lower), in eV", "methods_and_checks": ["Slab DFT in our DFT code, on the lowest flat and heaped clusters that a search with learned potentials and DFT found. Each semilocal method relaxed those, and any hybrid's or VASP's values are single points. A positive binding is a gain. One that breaks or much stretches a bond of the slab counts as reacted, and is used only where no other was found, or where most clusters react. A cluster is heaped if an atom sits on top of others, or stands over 1.2 Å above one and clearly further from the slab, so an upright one counts. Any other is called flat, and can be tilted, puckered or even three-dimensional. Either may be a saddle. This method missed our own marks against measurements. In r²SCAN+rVV10, dimers' binding on metals had a median error of 47% (0.09 eV; always guessing the measured median gives 34%), too strong in 6 of 14, with the right sign in 10 of 11 changes over 0.1 eV. Lone atoms' binding, nearly all on metals, had a median error of 26% (0.53 eV; always guessing the measured median gives 15%), too strong in 21 of 26, with the right sign in 48 of 62 changes over 0.1 eV. Whether the flat cluster of six is the lower gave the observed wetting in 50 of 59 pairs, and wrongly said 'wets' in 9 and 'does not wet' in 0, while guessing that metals alone are wetted gets 50. No nitride, silica or passivated face was among these. The search can miss a form's lowest cluster, and the slab, its mesh or a sheet's cell can be too small. A search of twice the effort from another seed, on 25 random pairs whose surface mostly stays intact, ended over 0.1 eV lower for 8 of 129 structures and as much higher for 1 (by at most 1.2 eV, or 11% of that one's binding against free atoms). It found 6 forms that the first hadn't, and missed 3. With a denser mesh (and a metal one layer thicker) or a wider sheet, the binding per atom of 12 clusters of four against free atoms moved by at most 0.09 eV (2%). Heaped less flat moved by at most 0.11 eV (10% of its mean size), but for one case whose new search missed the lowest heap, by 2.0 eV."], "members": [{"member": "2 atoms", "note": "Its own record lists doubts.", "r²SCAN+rVV10": 2.35, "PBEsol": 2.99, "rev-vdW-DF2": 2.45, "HSE06+D3(BJ)": 2.65}, {"member": "4 atoms", "note": "Its flat form's atoms differ in height by 1.7 Å, so that form isn't a level layer. Its own record lists doubts.", "r²SCAN+rVV10": -0.52, "PBEsol": -0.59, "rev-vdW-DF2": -0.59, "HSE06+D3(BJ)": -0.41}, {"member": "5 atoms", "note": "Its own record lists doubts.", "r²SCAN+rVV10": -0.74, "PBEsol": -0.49, "rev-vdW-DF2": -0.72}, {"member": "6 atoms", "note": "A reacted structure lies 1.7 eV lower in r²SCAN+rVV10. Its own record lists doubts.", "r²SCAN+rVV10": -1.13, "PBEsol": -0.67, "rev-vdW-DF2": -0.91, "HSE06+D3(BJ)": -0.78}], "agreement": {"margin": 0.05, "all methods": {"on_each_member's_sign": {"agree": 4, "disagree": 0}, "on_each_pair's_order": {"agree": 5, "disagree": 1}}, "PBEsol against r²SCAN+rVV10": {"on_each_member's_sign": {"agree": 4, "disagree": 0}, "on_each_pair's_order": {"agree": 5, "disagree": 1}, "mean_difference": 0.32, "mean_absolute_difference_as_percent_of_the_mean_size": 30.0, "mean_absolute_difference_in_changes_between_members_as_percent_of_their_mean_size": 22.0}, "rev-vdW-DF2 against r²SCAN+rVV10": {"on_each_member's_sign": {"agree": 4, "disagree": 0}, "on_each_pair's_order": {"agree": 6, "disagree": 0}, "mean_difference": 0.0675, "mean_absolute_difference_as_percent_of_the_mean_size": 8.6, "mean_absolute_difference_in_changes_between_members_as_percent_of_their_mean_size": 8.9}, "HSE06+D3(BJ) against r²SCAN+rVV10": {"on_each_member's_sign": {"agree": 3, "disagree": 0}, "on_each_pair's_order": {"agree": 3, "disagree": 0}, "mean_difference": 0.253, "mean_absolute_difference_as_percent_of_the_mean_size": 19.0, "mean_absolute_difference_in_changes_between_members_as_percent_of_their_mean_size": 6.9}}}, {"quantity": "binding of the last atom, against a lone adatom, in eV", "methods_and_checks": ["Slab DFT in our DFT code, on the lowest flat and heaped clusters that a search with learned potentials and DFT found. Each semilocal method relaxed those, and any hybrid's or VASP's values are single points. A positive binding is a gain. One that breaks or much stretches a bond of the slab counts as reacted, and is used only where no other was found, or where most clusters react. A cluster is heaped if an atom sits on top of others, or stands over 1.2 Å above one and clearly further from the slab, so an upright one counts. Any other is called flat, and can be tilted, puckered or even three-dimensional. Either may be a saddle. This method missed our own marks against measurements. In r²SCAN+rVV10, dimers' binding on metals had a median error of 47% (0.09 eV; always guessing the measured median gives 34%), too strong in 6 of 14, with the right sign in 10 of 11 changes over 0.1 eV. Lone atoms' binding, nearly all on metals, had a median error of 26% (0.53 eV; always guessing the measured median gives 15%), too strong in 21 of 26, with the right sign in 48 of 62 changes over 0.1 eV. Whether the flat cluster of six is the lower gave the observed wetting in 50 of 59 pairs, and wrongly said 'wets' in 9 and 'does not wet' in 0, while guessing that metals alone are wetted gets 50. No nitride, silica or passivated face was among these. The search can miss a form's lowest cluster, and the slab, its mesh or a sheet's cell can be too small. A search of twice the effort from another seed, on 25 random pairs whose surface mostly stays intact, ended over 0.1 eV lower for 8 of 129 structures and as much higher for 1 (by at most 1.2 eV, or 11% of that one's binding against free atoms). It found 6 forms that the first hadn't, and missed 3. With a denser mesh (and a metal one layer thicker) or a wider sheet, the binding per atom of 12 clusters of four against free atoms moved by at most 0.09 eV (2%). Heaped less flat moved by at most 0.11 eV (10% of its mean size), but for one case whose new search missed the lowest heap, by 2.0 eV."], "members": [{"member": "2 atoms", "note": "Its own record lists doubts.", "r²SCAN+rVV10": -0.02, "PBEsol": -0.13, "rev-vdW-DF2": -0.08, "HSE06+D3(BJ)": -0.09}, {"member": "5 atoms", "note": "Its own record lists doubts.", "r²SCAN+rVV10": 0.51, "PBEsol": 0.49, "rev-vdW-DF2": 0.42}, {"member": "6 atoms", "note": "A reacted structure lies 1.7 eV lower in r²SCAN+rVV10. Its own record lists doubts.", "r²SCAN+rVV10": 0.91, "PBEsol": 0.62, "rev-vdW-DF2": 0.85}], "agreement": {"margin": 0.05, "all methods": {"on_each_member's_sign": {"agree": 2, "disagree": 0, "too_close_to_tell": 1}, "on_each_pair's_order": {"agree": 3, "disagree": 0}}, "PBEsol against r²SCAN+rVV10": {"on_each_member's_sign": {"agree": 2, "disagree": 0, "too_close_to_tell": 1}, "on_each_pair's_order": {"agree": 3, "disagree": 0}, "mean_difference": -0.14, "mean_absolute_difference_as_percent_of_the_mean_size": 29.2, "mean_absolute_difference_in_changes_between_members_as_percent_of_their_mean_size": 29.0}, "rev-vdW-DF2 against r²SCAN+rVV10": {"on_each_member's_sign": {"agree": 2, "disagree": 0, "too_close_to_tell": 1}, "on_each_pair's_order": {"agree": 3, "disagree": 0}, "mean_difference": -0.07, "mean_absolute_difference_as_percent_of_the_mean_size": 14.6, "mean_absolute_difference_in_changes_between_members_as_percent_of_their_mean_size": 3.2}}}, {"quantity": "energy per atom over the bulk metal, in eV", "methods_and_checks": ["Slab DFT in our DFT code, on the lowest flat and heaped clusters that a search with learned potentials and DFT found. Each semilocal method relaxed those, and any hybrid's or VASP's values are single points. A positive binding is a gain. One that breaks or much stretches a bond of the slab counts as reacted, and is used only where no other was found, or where most clusters react. A cluster is heaped if an atom sits on top of others, or stands over 1.2 Å above one and clearly further from the slab, so an upright one counts. Any other is called flat, and can be tilted, puckered or even three-dimensional. Either may be a saddle. This method missed our own marks against measurements. In r²SCAN+rVV10, dimers' binding on metals had a median error of 47% (0.09 eV; always guessing the measured median gives 34%), too strong in 6 of 14, with the right sign in 10 of 11 changes over 0.1 eV. Lone atoms' binding, nearly all on metals, had a median error of 26% (0.53 eV; always guessing the measured median gives 15%), too strong in 21 of 26, with the right sign in 48 of 62 changes over 0.1 eV. Whether the flat cluster of six is the lower gave the observed wetting in 50 of 59 pairs, and wrongly said 'wets' in 9 and 'does not wet' in 0, while guessing that metals alone are wetted gets 50. No nitride, silica or passivated face was among these. The search can miss a form's lowest cluster, and the slab, its mesh or a sheet's cell can be too small. A search of twice the effort from another seed, on 25 random pairs whose surface mostly stays intact, ended over 0.1 eV lower for 8 of 129 structures and as much higher for 1 (by at most 1.2 eV, or 11% of that one's binding against free atoms). It found 6 forms that the first hadn't, and missed 3. With a denser mesh (and a metal one layer thicker) or a wider sheet, the binding per atom of 12 clusters of four against free atoms moved by at most 0.09 eV (2%). Heaped less flat moved by at most 0.11 eV (10% of its mean size), but for one case whose new search missed the lowest heap, by 2.0 eV."], "members": [{"member": "2 atoms", "note": "Its own record lists doubts.", "r²SCAN+rVV10": 2.31, "PBEsol": 1.98, "rev-vdW-DF2": 2.16}, {"member": "4 atoms", "note": "Its flat form's atoms differ in height by 1.7 Å, so that form isn't a level layer. Its own record lists doubts.", "r²SCAN+rVV10": 1.98, "PBEsol": 1.72, "rev-vdW-DF2": 1.81}, {"member": "5 atoms", "note": "Its own record lists doubts.", "r²SCAN+rVV10": 1.94, "PBEsol": 1.66, "rev-vdW-DF2": 1.78}, {"member": "6 atoms", "note": "A reacted structure lies 1.7 eV lower in r²SCAN+rVV10. Its own record lists doubts.", "r²SCAN+rVV10": 1.85, "PBEsol": 1.6, "rev-vdW-DF2": 1.7}], "agreement": {"margin": 0.04, "all methods": {"on_each_member's_sign": {"agree": 4, "disagree": 0}, "on_each_pair's_order": {"agree": 5, "disagree": 0, "too_close_to_tell": 1}}, "PBEsol against r²SCAN+rVV10": {"on_each_member's_sign": {"agree": 4, "disagree": 0}, "on_each_pair's_order": {"agree": 5, "disagree": 0, "too_close_to_tell": 1}, "mean_difference": -0.28, "mean_absolute_difference_as_percent_of_the_mean_size": 13.9, "mean_absolute_difference_in_changes_between_members_as_percent_of_their_mean_size": 18.3}, "rev-vdW-DF2 against r²SCAN+rVV10": {"on_each_member's_sign": {"agree": 4, "disagree": 0}, "on_each_pair's_order": {"agree": 5, "disagree": 0, "too_close_to_tell": 1}, "mean_difference": -0.157, "mean_absolute_difference_as_percent_of_the_mean_size": 7.8, "mean_absolute_difference_in_changes_between_members_as_percent_of_their_mean_size": 4.9}}}]}